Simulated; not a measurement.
{"series": "Cu at the grain boundaries of Mo (bcc)", "what_changes": "the boundary", "about": "These values are gathered from the members' own records, and the series may have further members that aren't given here. A pair of members is compared in the methods that have both. The methods disagree on it if two put it in opposite orders, each by more than any stated margin, and it's otherwise too close to tell if one is within that margin. Signs are counted likewise. A percentage is null where the mean size is within the margin. Agreement between methods doesn't show that they're right.", "quantities": [{"quantity": "segregation energy, in eV: the guest's lowest form at the boundary less its lowest in the bulk, so negative where it's bound", "methods_and_checks": ["r²SCAN relaxations, from a learned potential's search, with the other methods as single points on those structures, scaled to their own lattices. They're at 0 K, with one guest in a small periodic cell. In our tests on 14 cases in metals, twice the area moved the lowest segregation energy by 0.04 eV on average (6% of the mean size, and at most 0.20 eV), and the change in the work of separation by 0.05 eV on average (5% of the mean size, and at most 0.39 eV). Harder searches on other potentials found a form over 0.05 eV lower, in the bulk or at the boundary, in none of 40 random cases, and on the faces in 1 of 40. This sort missed its lab check, of segregation energies in metals. Differences between guests' enthalpies in one metal were off by 0.43 eV, or 139% of their measured size. The median of three of our higher-energy boundaries stood for a polycrystal. Ours is the lowest site's energy at 0 K, while a measurement is made hot, and averages over many sites."], "members": [{"member": "Σ3 (112)[1-10] symmetric tilt boundary", "r²SCAN": -0.32, "PBEsol": -0.29, "RPBE": -0.28}, {"member": "Σ3 (110) twist boundary", "r²SCAN": -0.29, "PBEsol": -0.25, "RPBE": -0.25}, {"member": "Σ5 (310)[001] symmetric tilt boundary", "r²SCAN": -0.54, "PBEsol": -0.49, "RPBE": -0.47}, {"member": "Σ13 (431)[-111] symmetric tilt boundary", "r²SCAN": -0.73, "PBEsol": -0.68, "RPBE": -0.6}, {"member": "Σ11 (332)[1-10] symmetric tilt boundary", "r²SCAN": -1.1, "PBEsol": -0.96, "RPBE": -0.89}, {"member": "Σ13 (510)[001] symmetric tilt boundary", "r²SCAN": -1.02, "PBEsol": -0.93, "RPBE": -0.78}, {"member": "Σ7 (321)[-111] symmetric tilt boundary", "r²SCAN": -1.02, "PBEsol": -0.96, "RPBE": -0.86}, {"member": "Σ3 (111)[1-10] symmetric tilt boundary", "r²SCAN": -1.09, "PBEsol": -0.98, "RPBE": -0.88}, {"member": "Σ11 (113)[1-10] symmetric tilt boundary", "r²SCAN": -1.09, "PBEsol": -0.95, "RPBE": -0.87}, {"member": "Σ17 (530)[001] symmetric tilt boundary", "r²SCAN": -0.93, "PBEsol": -0.8, "RPBE": -0.77}, {"member": "Σ9 (114)[1-10] symmetric tilt boundary", "r²SCAN": -1.08, "PBEsol": -1.01, "RPBE": -0.87}, {"member": "Σ19 (116)[1-10] symmetric tilt boundary", "r²SCAN": -1.39, "PBEsol": -1.33, "RPBE": -1.16}, {"member": "Σ5 (210)[001] symmetric tilt boundary", "r²SCAN": -1.05, "PBEsol": -0.99, "RPBE": -0.9}, {"member": "Σ9 (221)[1-10] symmetric tilt boundary", "r²SCAN": -1.52, "PBEsol": -1.37, "RPBE": -1.27}, {"member": "Σ5 (001) twist boundary", "r²SCAN": -0.89, "PBEsol": -0.8, "RPBE": -0.74}], "agreement": {"margin": 0.05, "all methods": {"on_each_member's_sign": {"agree": 15, "disagree": 0}, "on_each_pair's_order": {"agree": 80, "disagree": 0, "too_close_to_tell": 25}}, "PBEsol against r²SCAN": {"on_each_member's_sign": {"agree": 15, "disagree": 0}, "on_each_pair's_order": {"agree": 82, "disagree": 0, "too_close_to_tell": 23}, "mean_difference": 0.0847, "mean_absolute_difference_as_percent_of_the_mean_size": 9.0, "mean_absolute_difference_in_changes_between_members_as_percent_of_their_mean_size": 12.1}, "RPBE against r²SCAN": {"on_each_member's_sign": {"agree": 15, "disagree": 0}, "on_each_pair's_order": {"agree": 84, "disagree": 0, "too_close_to_tell": 21}, "mean_difference": 0.165, "mean_absolute_difference_as_percent_of_the_mean_size": 17.6, "mean_absolute_difference_in_changes_between_members_as_percent_of_their_mean_size": 20.7}}}, {"quantity": "change in the ideal work of separation, in eV for each guest, when the boundary is parted into two free faces, with the guest in its lowest form on or just under either face", "methods_and_checks": ["r²SCAN relaxations, from a learned potential's search, with the other methods as single points on those structures, scaled to their own lattices. They're at 0 K, with one guest in a small periodic cell. In our tests on 14 cases in metals, twice the area moved the lowest segregation energy by 0.04 eV on average (6% of the mean size, and at most 0.20 eV), and the change in the work of separation by 0.05 eV on average (5% of the mean size, and at most 0.39 eV). Harder searches on other potentials found a form over 0.05 eV lower, in the bulk or at the boundary, in none of 40 random cases, and on the faces in 1 of 40. This sort passed its lab check, of the sign of a guest's effect on cohesion in metals. Most of those measurements are loose, and the size of the change is unchecked."], "members": [{"member": "Σ3 (112)[1-10] symmetric tilt boundary", "r²SCAN": -0.82, "PBEsol": -0.81, "RPBE": -0.91}, {"member": "Σ3 (110) twist boundary", "r²SCAN": -0.57, "PBEsol": -0.57, "RPBE": -0.61}, {"member": "Σ5 (310)[001] symmetric tilt boundary", "r²SCAN": -1.08, "PBEsol": -1.09, "RPBE": -1.11}, {"member": "Σ13 (431)[-111] symmetric tilt boundary", "r²SCAN": -0.58, "PBEsol": -0.58, "RPBE": -0.67}, {"member": "Σ11 (332)[1-10] symmetric tilt boundary", "r²SCAN": -0.29, "PBEsol": -0.43, "RPBE": -0.48}, {"member": "Σ13 (510)[001] symmetric tilt boundary", "r²SCAN": -0.84, "PBEsol": -0.82, "RPBE": -0.96}, {"member": "Σ7 (321)[-111] symmetric tilt boundary", "r²SCAN": -0.29, "PBEsol": -0.31, "RPBE": -0.42}, {"member": "Σ3 (111)[1-10] symmetric tilt boundary", "r²SCAN": -0.28, "PBEsol": -0.32, "RPBE": -0.47}, {"member": "Σ11 (113)[1-10] symmetric tilt boundary", "r²SCAN": -0.42, "PBEsol": -0.52, "RPBE": -0.58}, {"member": "Σ17 (530)[001] symmetric tilt boundary", "r²SCAN": -0.73, "PBEsol": -0.82, "RPBE": -0.85}, {"member": "Σ9 (114)[1-10] symmetric tilt boundary", "r²SCAN": -0.59, "PBEsol": -0.6, "RPBE": -0.75}, {"member": "Σ19 (116)[1-10] symmetric tilt boundary", "r²SCAN": -0.43, "PBEsol": -0.39, "RPBE": -0.56}, {"member": "Σ5 (210)[001] symmetric tilt boundary", "r²SCAN": -0.71, "PBEsol": -0.74, "RPBE": -0.82}, {"member": "Σ9 (221)[1-10] symmetric tilt boundary", "r²SCAN": -0.06, "PBEsol": -0.21, "RPBE": -0.29}, {"member": "Σ5 (001) twist boundary", "note": "The host's moves on the faces count from a stored cell, which moves by up to 0.5 Å with no guest.", "r²SCAN": -0.77, "PBEsol": -0.9, "RPBE": -0.91}], "agreement": {"margin": 0.05, "all methods": {"on_each_member's_sign": {"agree": 15, "disagree": 0}, "on_each_pair's_order": {"agree": 88, "disagree": 1, "too_close_to_tell": 16}}, "PBEsol against r²SCAN": {"on_each_member's_sign": {"agree": 15, "disagree": 0}, "on_each_pair's_order": {"agree": 89, "disagree": 1, "too_close_to_tell": 15}, "mean_difference": -0.0433, "mean_absolute_difference_as_percent_of_the_mean_size": 9.3, "mean_absolute_difference_in_changes_between_members_as_percent_of_their_mean_size": 22.6}, "RPBE against r²SCAN": {"on_each_member's_sign": {"agree": 15, "disagree": 0}, "on_each_pair's_order": {"agree": 91, "disagree": 0, "too_close_to_tell": 14}, "mean_difference": -0.129, "mean_absolute_difference_as_percent_of_the_mean_size": 22.8, "mean_absolute_difference_in_changes_between_members_as_percent_of_their_mean_size": 19.8}}}]}